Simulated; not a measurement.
{"material": "P6₃/mcm Hf₅Al₃N(0001) on P6₃mc CdS(10-10)", "family": "metals on semiconductors and insulators", "design": {"substrate": "CdS", "film": "Hf5Al3N", "fit": 1}, "method": "One abrupt interface between two stoichiometric slabs in vacuum, at 0 K, with the film strained to the substrate. Indices are on the axes of each space group's standard setting. Each crystal was relaxed beforehand in r²SCAN+rVV10 in VASP. The learned potential PET-MAD ranked its faces and endings, and with D3 chose the arrangement, and but for magnetic metals and some other magnets set the film's thinning and inner displacements and each slab's far face, which DFT holds as they are. r²SCAN+rVV10 in our DFT code (PAW, 480 eV, dipole correction) relaxed up to 6 Å on each side of the interface, and the same atoms of each slab alone, for up to three pairs of endings. The values are those of the pair with the highest work of separation less the cost of its two cuts, which is the potential's less what the bare slabs gain in DFT. Band edges are those of the unstrained bulk crystals in HSE06, plus any spin–orbit shift from r²SCAN in VASP, lined up by the atoms' potentials in each slab's middle, and followed to the interface along any field there.", "check_against_measurements": {"summary": "The barriers were compared with published measurements on 249 pairs, whatever face was measured and with a pair's two barriers related by its measured gap, and were 0.45 eV off for electrons and 0.53 for holes (root mean square), with the largest misses on wide gaps. Their differences between two substrates under one metal beat predicting none, though for electrons only narrowly without the gaps of over 5 eV, but those between two metals on one substrate didn't: they were 0.44 eV off against 0.38, though 70% of those measured at 0.2 eV or more had the right sign. The works were compared with those of 62 pairs, mostly from liquid drops on ceramics or glass and then raised by 28% (the median by which the solid metals' calculated surface energies exceed their liquids' measured surface tensions), and were 0.76 J/m² too high on average, most of all on nitrides, SiC and diamond, and their differences were worse than predicting none (1.04 against 0.54 J/m²). The dipole is unchecked. Where two metals' barriers were calculated to differ by 0.65 eV or more, the measured difference was typically a third of that, so a ranking of metals is the calculation's, and may not hold in real contacts. The 25 electron barriers that were calculated at 0.6 eV or less, with 1.5 eV or more for holes, were 0.5 eV too low on average. About a fifth of the library was added after this comparison: most of its magnets, ordered alloys and semimetals, every crystal of over 24 atoms, and those with Pr, Nd or a noble gas. Eleven electron barriers with those metals, seven of them Cr's, were then 0.77 eV off, or 0.43 without Cr on BN, which was 2.2 eV too low. Three more were stopped unfinished.", "properties": {"electron barrier": {"bar": "missed, with an error in a change of substrate of 0.63 eV, against a bar of 0.40 and 1.31 for predicting no change", "least_change_taken_as_resolved": "0.65 eV"}, "hole barrier": {"bar": "missed, with an error in a change of substrate of 0.80 eV, against a bar of 0.40 and 1.71 for predicting no change", "least_change_taken_as_resolved": "0.8 eV"}}, "failed": {"a barrier's change between two metals on one substrate": "an error of 0.44 eV, against a bar of 0.40 and 0.38 for predicting no change", "work of separation": "an error in a change of 1.04 J/m², against a bar of 0.45 and 0.54 for predicting no change"}}, "known_limit": "Against measurements of liquid metals on crystals with a gap, this method's works of separation did worse than predicting no change. They are those of ideal, clean faces, and can be many times the measured ones, above all on diamond, SiC and nitrides.", "warnings": ["Nothing tests how far the two crystals would react in time, or whether this interface could be grown. Other faces, endings or oxygen contents can give very different values."], "caution": "Some of these results are doubtful; see the notes after them.", "substrate": {"formula": "CdS", "space_group": "P6_3mc", "lattice_lengths_A": [4.149, 4.149, 6.761], "face": "(10-10)", "cells_in_the_ending": 1, "outer_planes_before_relaxing": "CdS, CdS at 1.2 Å", "on_the_relaxed_bare_face": "each element's outermost atom lies at a depth of 0.0 Å for S and 0.8 Å for Cd", "hse06_gap_eV": 2.19, "r2scan_rvv10_gap_without_spin_orbit_coupling_eV": 1.59, "spin_orbit_coupling_included": true, "bare_ionisation_energy_eV": 6.73, "bare_electron_affinity_eV": 4.54}, "film": {"formula": "Hf5Al3N", "space_group": "P6_3/mcm", "lattice_lengths_A": [8.031, 8.031, 5.629], "face": "(0001)", "cells_in_the_ending": 1, "outer_planes_before_relaxing": "Hf₂N, Hf₃Al₃ at 1.4 Å, Hf₂N at 2.8 Å", "on_the_relaxed_bare_face": "each element's outermost atom lies at a depth of 0.0 Å for Hf, 0.5 Å for N and 1.4 Å for Al", "note": "The lattice lengths are the unstrained crystal's, and the bare levels the strained film's.", "bare_work_function_eV": 3.11}, "fit": "1 cell of Hf₅Al₃N(0001) on 2 of CdS(10-10), with [2-1-10] along [1-21-3], in 56.1 Å² and 93 atoms; the film is strained by +3.3% and −2.8% in the plane and −0.3% along its normal", "values": {"electron_barrier_eV": 0.11, "hole_barrier_eV": 2.08, "work_of_separation_J_per_m2": 2.47, "shortest_distance_across_A": 2.53, "interface_dipole_eV": -1.55}, "standard_errors": {"electron_barrier_eV": 0.2, "hole_barrier_eV": 0.2, "interface_dipole_eV": 0.2}, "definitions": {"electron_barrier_eV": "The substrate's conduction edge less the Fermi level.", "hole_barrier_eV": "The Fermi level less the substrate's valence edge.", "work_of_separation_J_per_m2": "The energy to part the interface into two relaxed slabs, with the film still strained.", "shortest_distance_across_A": "The shortest distance between an atom of the substrate and one of the film.", "interface_dipole_eV": "How far joining raises the film's levels against the substrate's, from where a common vacuum level puts them.", "standard_errors": "Rough allowances for tied endings, a field in a slab, charge in r²SCAN's bands or a semimetal's gap on the k-mesh. They aren't statistical, and leave out the method's own error."}, "search": ["the learned potential PET-MAD, with D3's dispersion, relaxed 32 placings of 2 pairs of endings, and has a work of separation of 2.28 J/m² for this one", "CdS ends, before relaxing and in one cell of its face, in CdS, CdS at 1.2 Å", "Hf₅Al₃N ends, before relaxing and in one cell of its face, in Hf₂N, Hf₃Al₃ at 1.4 Å, Hf₂N at 2.8 Å"], "other_endings": ["in the same DFT with Hf₅Al₃N ending in Hf₃Al₃, Hf₂N at 1.4 Å, Hf₃Al₃ at 2.8 Å, which ranks 0.79 J/m² behind: electron barrier 0.04 eV, hole barrier 2.15 eV, dipole −0.05 eV and work of separation 1.67 J/m², with a bare work function of 4.53 eV for Hf₅Al₃N and Al–S nearest across (its joined cell's furthest atom, of Cd, moved 1.07 Å; less sure, for charge in r²SCAN's own bands)"], "bonding": "shortest distance across 2.53 Å (Hf–S, the film's atom first); contacts within 1.17 times their covalent radii and 0.7 Å of both atoms' shortest: Hf–S 12.5 per nm² at 2.53–2.78 Å, Al–S 3.6 per nm² at 2.54–2.59 Å, Hf–Cd 12.5 per nm² at 2.85–3.28 Å, Al–Cd 1.8 per nm² at 2.94 Å", "structure": {"cell_A": [[4.149, 6.761, 0.0], [-4.149, 6.761, 0.0], [0.0, 0.0, 48.0]], "symbols": "Cd S Cd S Cd S Cd S Cd S Cd S Cd S Cd S Cd S Cd S Cd S Cd S Cd S Cd S Cd S Cd S Cd S Cd S Cd S Cd S Cd S Cd S Cd S Cd S Hf Hf Hf Al Al Al Hf Hf N Hf Hf Hf Al Al Al Hf Hf N Hf Hf Hf Al Al Al Hf Hf N Hf Hf Hf Al Al Al Hf Hf N Hf Hf Hf Al Al Al Hf Hf N", "substrate_atoms": 48, "positions_from_the_learned_potential_A": [[-2.07, 6.3, 7.7], [2.07, 4.02, 6.95], [0.0, 3.36, 8.19], [0.0, 0.77, 8.34], [0.0, 6.71, 10.76], [0.0, 10.94, 10.65], [2.07, 3.38, 11.88], [-2.07, 7.6, 11.88], [-2.07, 6.76, 14.28], [2.07, 4.22, 14.28], [0.0, 3.38, 15.47], [0.0, 0.84, 15.47], [-0.0, 6.76, 17.87], [-0.0, 10.98, 17.87], [2.07, 3.38, 19.07], [-2.07, 7.6, 19.07], [-2.07, 6.76, 21.46], [2.07, 4.22, 21.46], [0.0, 3.38, 22.65], [-0.01, 0.82, 22.47], [0.02, 7.82, 25.07], [0.11, 11.4, 25.2], [-1.83, 9.68, 26.64], [-1.46, 5.8, 27.33], [2.08, 6.3, 7.7], [-2.07, 4.02, 6.95], [0.0, 10.13, 8.19], [0.0, 7.54, 8.34], [0.0, 13.47, 10.76], [0.0, 4.18, 10.65], [-2.07, 3.38, 11.88], [2.07, 7.6, 11.88], [2.07, 6.76, 14.28], [-2.07, 4.22, 14.28], [0.0, 10.14, 15.47], [0.0, 7.6, 15.47], [-0.0, 0.0, 17.87], [-0.0, 4.22, 17.87], [-2.07, 3.38, 19.07], [2.07, 7.6, 19.07], [2.07, 6.76, 21.46], [-2.07, 4.22, 21.46], [0.0, 10.38, 22.77], [-0.0, 7.77, 22.59], [-0.01, 0.39, 24.94], [0.2, 2.94, 25.18], [-1.67, 2.99, 26.91], [2.62, 6.84, 27.33], [-0.68, 1.43, 40.54], [-0.68, 4.52, 40.55], [-2.01, 9.74, 40.53], [1.91, 5.71, 40.73], [-2.24, 7.0, 40.73], [1.15, 9.73, 41.05], [0.24, 11.89, 39.59], [0.23, 7.58, 39.58], [0.21, 2.98, 39.32], [1.11, 4.52, 37.9], [-3.03, 8.19, 37.89], [-1.68, 2.97, 37.91], [2.66, 6.95, 38.08], [-1.5, 5.76, 38.07], [-0.63, 9.74, 37.96], [0.23, 7.45, 36.59], [0.23, 12.02, 36.58], [0.22, 2.97, 36.53], [-0.68, 1.44, 35.14], [-0.66, 4.51, 35.15], [-2.05, 9.73, 35.15], [1.93, 5.72, 35.15], [-2.22, 6.99, 35.14], [1.1, 9.73, 35.15], [0.22, 11.99, 33.74], [0.22, 7.48, 33.74], [0.22, 2.97, 33.74], [1.12, 4.51, 32.37], [-3.03, 8.19, 32.37], [-1.67, 2.97, 32.34], [2.66, 6.97, 32.28], [-1.48, 5.72, 32.31], [-0.63, 9.74, 32.28], [0.22, 7.45, 30.84], [0.27, 12.03, 30.83], [0.2, 2.96, 31.06], [-0.64, 1.42, 29.57], [-0.63, 4.52, 29.58], [-2.05, 9.72, 29.59], [1.97, 5.72, 29.54], [-2.2, 6.95, 29.44], [1.06, 9.74, 29.53], [0.25, 11.85, 27.78], [0.23, 7.6, 27.9], [0.32, 2.95, 28.48]], "relaxed_positions_A": [[-2.07, 6.3, 7.7], [2.07, 4.02, 6.95], [0.0, 3.36, 8.19], [0.0, 0.77, 8.34], [0.0, 6.71, 10.76], [0.0, 10.94, 10.65], [2.07, 3.38, 11.88], [-2.07, 7.6, 11.88], [-2.07, 6.76, 14.28], [2.07, 4.22, 14.28], [0.0, 3.38, 15.47], [0.0, 0.84, 15.47], [0.0, 6.76, 17.87], [0.0, 10.98, 17.87], [2.07, 3.38, 19.07], [-2.07, 7.6, 19.07], [-2.07, 6.76, 21.46], [2.07, 4.22, 21.46], [0.0, 3.41, 22.68], [-0.01, 0.86, 22.44], [0.0, 7.84, 25.06], [0.04, 11.45, 25.17], [-1.88, 9.6, 26.7], [-1.45, 5.77, 27.36], [2.08, 6.3, 7.7], [-2.07, 4.02, 6.95], [0.0, 10.13, 8.19], [0.0, 7.54, 8.34], [0.0, 13.47, 10.76], [0.0, 4.18, 10.65], [-2.07, 3.38, 11.88], [2.07, 7.6, 11.88], [2.07, 6.76, 14.28], [-2.07, 4.22, 14.28], [0.0, 10.14, 15.47], [0.0, 7.6, 15.47], [0.0, 0.0, 17.87], [0.0, 4.22, 17.87], [-2.07, 3.38, 19.07], [2.07, 7.6, 19.07], [2.07, 6.76, 21.46], [-2.07, 4.22, 21.46], [0.0, 10.36, 22.8], [0.0, 7.76, 22.57], [-0.03, 0.43, 24.93], [0.16, 2.97, 25.2], [-1.7, 2.98, 26.96], [2.67, 6.88, 27.34], [-0.67, 1.41, 40.56], [-0.67, 4.51, 40.56], [-2.0, 9.72, 40.54], [1.91, 5.7, 40.75], [-2.23, 6.98, 40.75], [1.16, 9.72, 41.07], [0.25, 11.87, 39.6], [0.24, 7.56, 39.6], [0.22, 2.96, 39.34], [1.12, 4.5, 37.91], [-3.03, 8.17, 37.91], [-1.67, 2.96, 37.93], [2.66, 6.93, 38.09], [-1.49, 5.74, 38.09], [-0.62, 9.72, 37.97], [0.24, 7.44, 36.6], [0.24, 12.0, 36.6], [0.23, 2.95, 36.55], [-0.67, 1.42, 35.16], [-0.66, 4.5, 35.16], [-2.04, 9.72, 35.16], [1.94, 5.7, 35.16], [-2.21, 6.97, 35.16], [1.11, 9.72, 35.16], [0.23, 11.97, 33.76], [0.23, 7.46, 33.76], [0.23, 2.96, 33.76], [1.12, 4.5, 32.39], [-3.02, 8.17, 32.39], [-1.65, 2.96, 32.38], [2.67, 6.96, 32.29], [-1.48, 5.71, 32.29], [-0.61, 9.73, 32.29], [0.23, 7.46, 30.83], [0.26, 11.99, 30.82], [0.22, 2.95, 31.09], [-0.63, 1.42, 29.64], [-0.62, 4.51, 29.64], [-2.05, 9.72, 29.63], [1.99, 5.74, 29.57], [-2.17, 6.92, 29.5], [1.05, 9.73, 29.54], [0.24, 11.82, 27.76], [0.24, 7.58, 27.89], [0.36, 2.94, 28.53]], "largest_force_eV_per_A": 0.025}, "notes_on_the_results": {"warnings": ["The Fermi level has reached r²SCAN's own conduction band, whose carriers hold it back, so the barriers are less sure. The edges are read just behind the relaxed atoms.", "The joined cell has rearranged, moving an atom of S in CdS by 2.2 Å, and another search could end elsewhere.", "The crystals have begun to react or mix, and the values include that. These atoms have lost at least half of their shortest bonds to their own crystal, and are bonded to the other: 1 Cd of CdS (from S to Hf) and 1 S of CdS (from Cd to Hf)."]}, "run_times": ["structure search with the learned potential PET-MAD and D3 (93 atoms): 204 s on 16 vCPUs (AMD EPYC).", "r²SCAN+rVV10 potentials and edges of a bulk crystal in our DFT code (4 atoms): 5 s on 16 vCPUs (Intel Xeon).", "HSE06 band edges of a bulk crystal in our DFT code (4 atoms): 23 s on 16 vCPUs (Intel Xeon).", "r²SCAN+rVV10 relaxation of a slab in our DFT code, 5 runs (45 to 93 atoms): 34 to 519 s each on 16 vCPUs (Intel Xeon).", "r²SCAN+rVV10 single point of a slab in our DFT code, 5 runs (45 to 93 atoms): 134 to 638 s each on 16 vCPUs (Intel Xeon)."]}